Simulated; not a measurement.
{"material": "R-3m KPrO₂(0001) on P4₂/nmc HfO₂(101)", "family": "junctions of semiconductors and insulators", "design": {"substrate": "HfO2 P4_2/nmc", "film": "KPrO2", "fit": 1}, "method": "One abrupt interface between two stoichiometric slabs in vacuum, at 0 K, with the film strained to the substrate. Indices are on the axes of each space group's standard setting. Each crystal was relaxed beforehand in r²SCAN+rVV10 in VASP. The learned potential PET-MAD ranked its faces and endings, and with D3 chose the arrangement, and but for magnetic metals and some other magnets set the film's thinning and inner displacements and each slab's far face, which DFT holds as they are. r²SCAN+rVV10 in our DFT code (PAW, 480 eV, dipole correction) relaxed up to 6 Å on each side of the interface, and the same atoms of each slab alone, for up to three pairs of endings. The values are those of the pair with the highest work of separation less the cost of its two cuts, which is the potential's less what the bare slabs gain in DFT. Band edges are those of the unstrained bulk crystals in HSE06, plus any spin–orbit shift from r²SCAN in VASP, lined up by the atoms' potentials in each slab's middle, and followed to the interface along any field there.", "check_against_measurements": {"summary": "The valence offsets were compared with published measurements on 103 pairs, whatever face was measured, and the conduction offsets on 40, many of them derived from measured gaps. They were 0.91 and 0.93 eV off (root mean square). Half of the valence offsets were within 0.38 eV, but 19 missed by over 1 eV, and the worst by 3.9 eV. Sorted afterwards, those with a face that is said to be made neutral by a partly filled plane, or with a warning of a field, did no better than predicting no change, and those with a gap of over 6 eV were about 1.2 eV off. The work and the dipole are unchecked. About a fifth of the library was added after this comparison: most of its magnets, ordered alloys and semimetals, every crystal of over 24 atoms, and those with Pr, Nd or a noble gas.", "properties": {"valence offset": {"bar": "missed, with a mean error in a change of 0.92 eV, against a bar of 0.35 and 1.76 for predicting no change", "least_change_taken_as_resolved": "0.95 eV"}, "conduction offset": {"bar": "missed, with a mean error in a change of 0.70 eV, against a bar of 0.35 and 1.42 for predicting no change", "least_change_taken_as_resolved": "0.95 eV"}}}, "warnings": ["The 4f electrons of Pr are held in the core, as for a trivalent atom, by pslibrary's PAW files with an added f projector that was set by agreement with VASP.", "In real KPrO₂, 4f levels can lie inside this gap, which may then be narrower by over 1 eV, with a higher valence edge, and neither code has them.", "Nothing tests how far the two crystals would react in time, or whether this interface could be grown. Other faces, endings or oxygen contents can give very different values."], "caution": "Some of these results are doubtful; see the notes after them.", "substrate": {"formula": "HfO2", "space_group": "P4_2/nmc", "lattice_lengths_A": [3.564, 3.564, 5.152], "face": "(101)", "cells_in_the_ending": 1, "outer_planes_before_relaxing": "O₂, Hf₂ at 0.9 Å, O₂ at 1.6 Å, O₂ at 3.1 Å", "on_the_relaxed_bare_face": "each element's outermost atom lies at a depth of 0.0 Å for O and 0.8 Å for Hf", "hse06_gap_eV": 6.3, "r2scan_rvv10_gap_without_spin_orbit_coupling_eV": 5.16, "spin_orbit_coupling_included": true, "bare_ionisation_energy_eV": 8.32, "bare_electron_affinity_eV": 2.02}, "film": {"formula": "KPrO2", "space_group": "R-3m", "lattice_lengths_A": [3.647, 3.647, 18.618], "face": "(0001)", "cells_in_the_ending": 2, "outer_planes_before_relaxing": "K, O₂ at 1.9 Å", "on_the_relaxed_bare_face": "each element's outermost atom lies at a depth of 0.0 Å for K, 1.5 Å for O and 2.7 Å for Pr", "note": "The lattice lengths are the unstrained crystal's, and the bare levels the strained film's.", "hse06_gap_eV": 5.02, "r2scan_rvv10_gap_without_spin_orbit_coupling_eV": 4.01, "spin_orbit_coupling_included": true, "bare_ionisation_energy_eV": 2.49, "bare_electron_affinity_eV": -2.53}, "fit": "2 cells of KPrO₂(0001) on 1 of HfO₂(101), with [11-20] along [010], in 22.3 Å² and 66 atoms; the film is strained by −0.8% and −2.3% in the plane and +1.2% along its normal", "values": {"valence_offset_eV": 5.22, "conduction_offset_eV": 3.94, "work_of_separation_J_per_m2": 0.27, "shortest_distance_across_A": 3.13, "interface_dipole_eV": -0.62, "alignment": "staggered (type II), with the lower conduction edge in HfO₂ and the higher valence edge in KPrO₂"}, "standard_errors": {}, "definitions": {"valence_offset_eV": "The film's valence edge less the substrate's.", "conduction_offset_eV": "The film's conduction edge less the substrate's.", "work_of_separation_J_per_m2": "The energy to part the interface into two relaxed slabs, with the film still strained.", "shortest_distance_across_A": "The shortest distance between an atom of the substrate and one of the film.", "interface_dipole_eV": "How far joining raises the film's levels against the substrate's, from where a common vacuum level puts them."}, "search": ["the learned potential PET-MAD, with D3's dispersion, relaxed 32 placings, and has a work of separation of 0.87 J/m² for this one", "HfO₂ ends, before relaxing and in one cell of its face, in O₂, Hf₂ at 0.9 Å, O₂ at 1.6 Å, O₂ at 3.1 Å", "KPrO₂(0001) is made neutral by a partly filled outer plane, and ends, before relaxing and in 2 cells of its face, in K, O₂ at 1.9 Å", "the potential has no spin, and was given La in place of Pr"], "other_endings": [], "bonding": "shortest distance across 3.13 Å (K–O, the film's atom first); contacts within 1.17 times their covalent radii and 0.7 Å of both atoms' shortest: K–O 4.5 per nm² at 3.13 Å", "structure": {"cell_A": [[3.564, 0.0, 0.0], [0.0, 6.265, 0.0], [0.0, 0.0, 53.76]], "symbols": "O O Hf Hf O O O O Hf Hf O O O O Hf Hf O O O O Hf Hf O O O O Hf Hf O O O O Hf Hf O O O O Hf Hf O O K O O Pr Pr O O K K O O Pr Pr O O K K O O Pr Pr O O K", "substrate_atoms": 42, "positions_from_the_learned_potential_A": [[1.77, 5.68, 6.84], [0.0, 2.24, 7.04], [0.01, 4.52, 7.77], [1.78, 1.3, 7.67], [1.79, 3.64, 8.35], [3.56, 0.11, 8.6], [1.78, 1.51, 9.74], [0.0, 4.26, 10.0], [0.0, 0.28, 10.64], [1.78, 3.38, 10.6], [1.78, 5.68, 11.22], [0.0, 2.15, 11.49], [1.78, 3.57, 12.68], [0.0, 0.02, 12.96], [0.0, 2.3, 13.56], [1.78, 5.43, 13.56], [1.78, 1.45, 14.15], [0.0, 4.17, 14.43], [1.78, 5.59, 15.61], [0.0, 2.05, 15.9], [0.0, 4.33, 16.49], [1.78, 1.2, 16.49], [1.78, 3.47, 17.08], [0.0, 6.2, 17.36], [1.78, 1.36, 18.54], [0.0, 4.08, 18.83], [0.0, 0.09, 19.42], [1.78, 3.22, 19.42], [1.78, 5.5, 20.01], [0.0, 1.96, 20.29], [1.78, 3.36, 21.5], [0.0, 6.16, 21.81], [0.01, 2.13, 22.33], [1.79, 5.23, 22.32], [1.79, 1.32, 23.06], [3.55, 4.01, 23.22], [1.76, 5.42, 24.39], [0.01, 1.95, 24.76], [3.56, 4.2, 25.27], [1.81, 1.01, 25.2], [1.78, 3.38, 26.04], [3.53, 6.08, 26.22], [1.79, 5.68, 46.92], [1.8, 1.23, 45.14], [0.01, 4.56, 45.33], [1.79, 3.37, 44.17], [0.01, 0.26, 43.89], [1.79, 5.41, 42.71], [0.01, 2.4, 42.8], [0.01, 4.42, 40.89], [1.79, 1.28, 40.89], [0.01, 0.24, 38.99], [1.79, 3.38, 38.99], [0.01, 2.33, 37.75], [1.79, 5.46, 37.75], [0.01, 4.41, 36.5], [1.79, 1.28, 36.5], [1.79, 3.37, 34.61], [0.01, 0.24, 34.61], [1.79, 5.5, 32.85], [0.01, 2.27, 32.76], [1.79, 1.28, 31.37], [0.01, 4.4, 31.61], [1.79, 3.42, 30.42], [0.01, 0.11, 30.27], [1.79, 5.28, 28.5]], "relaxed_positions_A": [[1.77, 5.68, 6.84], [0.0, 2.24, 7.04], [0.01, 4.52, 7.77], [1.78, 1.3, 7.67], [1.79, 3.64, 8.35], [3.56, 0.11, 8.6], [1.78, 1.51, 9.74], [0.0, 4.26, 10.0], [0.0, 0.28, 10.64], [1.78, 3.38, 10.6], [1.78, 5.68, 11.22], [0.0, 2.15, 11.49], [1.78, 3.57, 12.68], [0.0, 0.02, 12.96], [0.0, 2.3, 13.56], [1.78, 5.43, 13.56], [1.78, 1.45, 14.15], [0.0, 4.17, 14.43], [1.78, 5.59, 15.61], [0.0, 2.05, 15.9], [0.0, 4.33, 16.49], [1.78, 1.2, 16.49], [1.78, 3.47, 17.08], [0.0, 6.2, 17.36], [1.78, 1.36, 18.54], [0.0, 4.08, 18.83], [0.0, 0.09, 19.42], [1.78, 3.22, 19.42], [1.78, 5.5, 20.01], [0.0, 1.96, 20.29], [1.78, 3.37, 21.48], [0.0, 6.12, 21.77], [0.01, 2.13, 22.37], [1.79, 5.25, 22.34], [1.79, 1.27, 22.99], [3.56, 4.01, 23.23], [1.77, 5.41, 24.38], [0.01, 1.88, 24.65], [3.56, 4.2, 25.28], [1.8, 1.01, 25.23], [1.78, 3.29, 25.92], [3.54, 6.06, 26.16], [1.79, 5.7, 46.95], [1.79, 1.25, 45.17], [0.01, 4.58, 45.36], [1.79, 3.39, 44.19], [0.01, 0.28, 43.91], [1.79, 5.43, 42.74], [0.01, 2.42, 42.83], [0.01, 4.43, 40.91], [1.79, 1.3, 40.91], [0.01, 0.26, 39.01], [1.79, 3.4, 39.01], [0.01, 2.35, 37.77], [1.79, 5.48, 37.77], [0.01, 4.43, 36.53], [1.79, 1.3, 36.53], [1.79, 3.39, 34.63], [0.01, 0.26, 34.63], [1.79, 5.53, 32.78], [0.01, 2.28, 32.69], [1.79, 1.31, 31.36], [0.01, 4.42, 31.62], [1.79, 3.46, 30.35], [0.01, 0.12, 30.2], [1.79, 5.29, 28.63]], "largest_force_eV_per_A": 0.022}, "notes_on_the_results": {"warnings": ["Alone, the slab of KPrO₂ has states deep in its gap, as a face that isn't fully reconstructed does. Its bare levels, the dipole and the work may therefore be far from a real surface's, and so may the line-up where the crystals hardly bond."]}, "run_times": ["structure search with the learned potential PET-MAD and D3 (66 atoms): 148 s on 16 vCPUs (AMD EPYC).", "r²SCAN+rVV10 potentials and edges of a bulk crystal in our DFT code, 2 runs (4 to 6 atoms): 4 to 7 s each on 16 vCPUs (AMD EPYC).", "HSE06 band edges of a bulk crystal in our DFT code (6 atoms): 7 s on 16 vCPUs (AMD EPYC).", "HSE06 band edges of a bulk crystal in our DFT code (4 atoms): 38 s on 16 vCPUs (AMD EPYC).", "r²SCAN+rVV10 relaxation of a slab in our DFT code, 3 runs (24 to 66 atoms): 46 to 1,040 s each on 16 vCPUs (AMD EPYC, Intel Xeon).", "r²SCAN+rVV10 single point of a slab in our DFT code, 3 runs (24 to 66 atoms): 27 to 251 s each on 16 vCPUs (AMD EPYC, Intel Xeon)."]}